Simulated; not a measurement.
{"series": "Sb at the Σ5 (210)[001] symmetric tilt boundary of fcc metals", "what_changes": "the host", "about": "These values are gathered from the members' own records, and the series may have further members that aren't given here. A pair of members is compared in the methods that have both. The methods disagree on it if two put it in opposite orders, each by more than any stated margin, and it's otherwise too close to tell if one is within that margin. Signs are counted likewise. A percentage is null where the mean size is within the margin. Agreement between methods doesn't show that they're right.", "quantities": [{"quantity": "segregation energy, in eV: the guest's lowest form at the boundary less its lowest in the bulk, so negative where it's bound", "methods_and_checks": [{"for": ["Ni"], "about": "In our tests on 14 cases in metals, twice the area moved the lowest segregation energy by 0.04 eV on average (6% of the mean size, and at most 0.20 eV), and the change in the work of separation by 0.05 eV on average (5% of the mean size, and at most 0.39 eV). Harder searches on other potentials found a form over 0.05 eV lower, in the bulk or at the boundary, in none of 40 random cases, and on the faces in 1 of 40. This sort missed its lab check, of segregation energies in metals. Differences between guests' enthalpies in one metal were off by 0.43 eV, or 139% of their measured size. The median of three of our higher-energy boundaries stood for a polycrystal. Ours is the lowest site's energy at 0 K, while a measurement is made hot, and averages over many sites."}, {"for": ["Cu"], "about": "r²SCAN relaxations, from a learned potential's search, with the other methods as single points on those structures, scaled to their own lattices. They're at 0 K, with one guest in a small periodic cell. In our tests on 14 cases in metals, twice the area moved the lowest segregation energy by 0.04 eV on average (6% of the mean size, and at most 0.20 eV), and the change in the work of separation by 0.05 eV on average (5% of the mean size, and at most 0.39 eV). Harder searches on other potentials found a form over 0.05 eV lower, in the bulk or at the boundary, in none of 40 random cases, and on the faces in 1 of 40. This sort missed its lab check, of segregation energies in metals. Differences between guests' enthalpies in one metal were off by 0.43 eV, or 139% of their measured size. The median of three of our higher-energy boundaries stood for a polycrystal. Ours is the lowest site's energy at 0 K, while a measurement is made hot, and averages over many sites."}], "members": [{"member": "Ni"}, {"member": "Cu", "r²SCAN": -0.93, "PBEsol": -0.92, "RPBE": -0.75}]}, {"quantity": "change in the ideal work of separation, in eV for each guest, when the boundary is parted into two free faces, with the guest in its lowest form on or just under either face", "methods_and_checks": [{"for": ["Ni"], "about": "In our tests on 14 cases in metals, twice the area moved the lowest segregation energy by 0.04 eV on average (6% of the mean size, and at most 0.20 eV), and the change in the work of separation by 0.05 eV on average (5% of the mean size, and at most 0.39 eV). Harder searches on other potentials found a form over 0.05 eV lower, in the bulk or at the boundary, in none of 40 random cases, and on the faces in 1 of 40. This sort passed its lab check, of the sign of a guest's effect on cohesion in metals. Most of those measurements are loose, and the size of the change is unchecked."}, {"for": ["Cu"], "about": "r²SCAN relaxations, from a learned potential's search, with the other methods as single points on those structures, scaled to their own lattices. They're at 0 K, with one guest in a small periodic cell. In our tests on 14 cases in metals, twice the area moved the lowest segregation energy by 0.04 eV on average (6% of the mean size, and at most 0.20 eV), and the change in the work of separation by 0.05 eV on average (5% of the mean size, and at most 0.39 eV). Harder searches on other potentials found a form over 0.05 eV lower, in the bulk or at the boundary, in none of 40 random cases, and on the faces in 1 of 40. This sort passed its lab check, of the sign of a guest's effect on cohesion in metals. Most of those measurements are loose, and the size of the change is unchecked."}], "members": [{"member": "Ni"}, {"member": "Cu", "r²SCAN": -1.45, "PBEsol": -1.27, "RPBE": -1.14}]}]}